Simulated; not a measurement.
{"series": "Local modes of an interstitial Li paired with another defect, in silicon", "what_changes": "the partner, with the pair's charge", "about": "These values are gathered from the members' own records, and the series may have further members that aren't given here. A pair of members is compared in the methods that have both. The methods disagree on it if two put it in opposite orders, each by more than any stated margin, and it's otherwise too close to tell if one is within that margin. Signs are counted likewise. A percentage is null where the mean size is within the margin. Agreement between methods doesn't show that they're right.", "quantities": [{"quantity": "the harmonic wavenumber of the highest local vibrational mode of the defect's light atoms and their neighbours, in cm⁻¹", "methods_and_checks": ["Plane-wave PAW DFT in VASP, by finite displacements, in cells of 64 to 224 sites. Each method relaxes the defect itself, on one fixed lattice. A mode counts as local only outside the host's phonon bands, so a defect with none may still vibrate faster than one whose mode lies in a gap between them. Another method's value is for the mode that is highest in r²SCAN, though it may not be that method's own highest. It's r²SCAN's value times their ratio, which may be from a smaller cell or fewer k-points. A small v is a vacancy. For modes of heavier atoms, r²SCAN passed a check against 45 measured lines in semiconductors, with none in an oxide. It found no mode for one. Its harmonic values of the rest were 2.0% off on average and 9% at worst, and its changes between defects in one host were 8% off, with the right sign in 269 of the 270 that were over 3%. HSE06 was about 2% off, and PBEsol and RPBE 3 to 4% too low."], "members": [{"member": "Zn_Si–Li_i(-1)", "note": "In r²SCAN no such mode was found."}, {"member": "Zn_Si–Li_i(0)", "note": "In r²SCAN no such mode was found. A small gap between its levels may soften it."}, {"member": "Ga_Si–Li_i(0)", "note": "In r²SCAN no such mode was found."}, {"member": "Ge_Si–Li_i(+1)", "note": "In r²SCAN no such mode was found."}, {"member": "In_Si–Li_i(0)", "note": "In r²SCAN no such mode was found."}, {"member": "Sn_Si–Li_i(+1)", "note": "In r²SCAN no such mode was found."}, {"member": "Pt_Si–Li_i(+1)", "note": "In r²SCAN no such mode was found. Its spin is undecided."}, {"member": "Pt_Si–Li_i(-1)", "note": "In r²SCAN it lies 1% above the host's phonon bands. The light atom with the largest share is Li (14%), which is nearest to Pt at 2.45 Å and Si at 2.45 Å. Its spin is undecided.", "r²SCAN": 526.0, "HSE06": 531.0, "PBEsol": 517.0, "RPBE": 525.0}, {"member": "Pt_Si–Li_i(0)", "note": "In r²SCAN it lies 1% above the host's phonon bands. The light atom with the largest share is Li (17%), which is nearest to Si at 2.44 Å and Si at 2.44 Å. Its spin is undecided. It's sensitive to the cell's size.", "r²SCAN": 526.0, "PBEsol": 515.0, "RPBE": 522.0}, {"member": "Au_Si–Li_i(-1)", "note": "In r²SCAN no such mode was found."}, {"member": "Au_Si–Li_i(-2)", "note": "In r²SCAN no such mode was found."}, {"member": "Au_Si–Li_i(0)", "note": "In r²SCAN no such mode was found. Its spin is undecided."}], "agreement": {"margin": 10.0, "all methods": {"on_each_member's_sign": {"agree": 2, "disagree": 0}, "on_each_pair's_order": {"agree": 0, "disagree": 0, "too_close_to_tell": 1}}, "PBEsol against r²SCAN": {"on_each_member's_sign": {"agree": 2, "disagree": 0}, "on_each_pair's_order": {"agree": 0, "disagree": 0, "too_close_to_tell": 1}, "mean_difference": -10.0, "mean_absolute_difference_as_percent_of_the_mean_size": 1.9, "mean_absolute_difference_in_changes_between_members_as_percent_of_their_mean_size": null}, "RPBE against r²SCAN": {"on_each_member's_sign": {"agree": 2, "disagree": 0}, "on_each_pair's_order": {"agree": 0, "disagree": 0, "too_close_to_tell": 1}, "mean_difference": -2.5, "mean_absolute_difference_as_percent_of_the_mean_size": 0.5, "mean_absolute_difference_in_changes_between_members_as_percent_of_their_mean_size": null}}}]}